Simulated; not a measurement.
{"film": "amorphous In–Ga–Sn oxide (In:Ga:Sn = 1:1:1)", "defect": "an oxygen vacancy", "series": "Oxygen vacancies in amorphous In–Ga–Sn oxide (In:Ga:Sn = 1:1:1), from site to site", "method": "Plane-wave PAW DFT in our DFT code, at the one k-point (¼, ¼, ¼) and at the film's own fixed lattice. r²SCAN found the structures, with the middle of a smooth cutoff at 330 eV in the searches and then at 540 eV. HSE06, DD-PBE0 and HISS are single points at those structures, at 510 eV. DD-PBE0 has 1/ε∞ = 0.269 of exact exchange, by the film's calculated ε∞, and HISS is a double range-separated hybrid. An even number of electrons was relaxed without spin, and then tested for a lower magnetic state in r²SCAN, but in the hybrids only at saddles with a narrow gap. \"HSE06, relaxed\" is no single point, but has each structure converged again in HSE06. At each charge DFT relaxed starting structures about the site, and for a full shell that stayed there a learned potential proposed more. The lowest form at the site was taken, which needn't be the lowest in the cell. Where hops were searched, it then settled, step by step, into any lower minimum that it reaches with its electrons kept, either over less than 0.2 eV or, if that minimum is no hop away, by a way no higher than its lowest hop. Values are for the settled form unless they say otherwise. A vacancy lies at that O site of the perfect film which is left over when all O are matched to those by the least movement, so it can move while trapped electrons stay on some of the same metals. An ionised one often settles at another site, and its main level then includes that move. Annealing, which wasn't done, would let an ionised one find lower sites and the glass close up further about it, and so raise its levels. Where no other start held two electrons, some moved metals or an O by 1 to 3 Å to make room for them, and how fast such a form arises is unknown. A hop moves an O or H by over 1.5 Å to another site, or changes what an H is bonded to. It keeps any trapped electrons at every minimum and saddle on its way, and in r²SCAN has a barrier back of at least 0.15 eV. Its barrier is r²SCAN's highest saddle over the start, with no zero-point energy or correction for images. Where it has several, those within 0.1 eV of that one were tested too, and some lower ones, as where its prefactor is large. Its rate adds the waiting time over any of them that lengthens the wait by a quarter or more in some method. An untested one may still be the slowest. A rate is along that one way, and counts no time in any minimum but the start. A hop's end may fall further. A single hop may be undone, so these aren't the activation energies of diffusion. Climbing-image nudged elastic bands (NEBs) ran towards the likeliest neighbouring minima. A saddle was sought at each hump, and any that converged was relaxed down both sides, until saddles, or NEBs with no hump, joined the two ends, or a few rounds had run. The lowest hops found are given, with each sort of end in turn. Rates are from harmonic transition-state theory with quantum modes and no thermal expansion, times Skodje and Truhlar's tunnelling factor for a parabolic barrier. A prefactor is one saddle's rate divided by exp(−barrier/kT), so it includes the zero-point energy, which the barrier leaves out. Every method's rate has r²SCAN's prefactor, in which any other mode within 15 cm⁻¹ of zero counts as 15. The modes are the whole cell's, at the lower cutoff. Structures and charges are r²SCAN's. A metal counts as bonded to O and to H within 2.65 and 2.45 Å for In, 2.35 and 2.2 Å for Ga and 2.6 and 2.35 Å for Sn. A bond to O is broken or made if it passes that by 0.15 Å on both sides. Coordinates are in Å from the O, the vacant site, the H or the middle of two H.", "film's_making": "The film is modelled by 6 cubic and periodic cells of 152 atoms, with no surface and no hydrogen of their own. They're fully oxidised (In at +3, Ga at +3, Sn at +4), so no cation dopes them, and they have no carriers. A learned potential cooled each from a melt, at 30 K/ps from 1,900 to 700 K, at no pressure. Its cations began mixed at random, and cells so small can't show whether they would separate. r²SCAN relaxed the cells to zero pressure, though a cube keeps a shear stress, mostly of 1 to 2 GPa, and aged them: it put a vacancy (neutral, and +2) or a proton at each O, or a hydride beside each metal atom, relaxed, undid that and relaxed again, and kept forms that were over 0.04 eV lower with no O–O or metal–metal bond. A wider search can still find lower ones. A sputtered or ALD film isn't made so, and its structure may differ.", "known_errors": "A random sample of defects was repeated, across some tens of amorphous oxides of In or Sn with various other cations. At the same structures, 55 r²SCAN barriers differed in VASP by 0.04 eV (root mean square; 5% of their mean). Against the RPA at the same structures, 227 barriers differed by 14% of their mean in r²SCAN, 8% in HSE06, 7% in DD-PBE0 and 18% in HISS (root mean squares). On average r²SCAN's were 7% lower, and HISS's 7% higher. The following tests are of the same methods in amorphous In–Ga–Zn oxides, and not in this film. At 34 sites r²SCAN's search was repeated with twice the effort and another seed. Of their 50 lowest barriers, 37 stayed within 0.05 eV. The rest moved by a median of 24%, and three several-fold, mostly as the defect began in another form. At the full cutoff and with opposite finite differences, 12 hops' r²SCAN prefactors moved by 0.08 of a decade (root mean square; 20%), but the harmonic approximation itself wasn't tested. Converged again in cells eight times as large, in r²SCAN at the lower cutoff, 61 barriers moved by 0.10 eV (root mean square; 12% of their mean), and most where the defect rearranges the film widely. Nine more had saddles whose filled level lay over r²SCAN's conduction edge or within 0.3 eV of it, and at least four of those ionised. Even with their electrons kept at the defect, the nine fell by 25% on average (17% in HSE06 at those structures), and two by over 75%. ", "lab_check": "Nothing that this method gives for defects in this film has been checked against measurements. Against six measured amorphous oxides with Sn or Mg, HSE06's gaps were on average 31% too narrow, and HISS's and DD-PBE0's 12 and 15% off (root mean squares). What follows is of the same method in oxides of In, Ga and Zn alone. We found no measured barrier or rate that is known to be this defect's, so these values are unchecked. Models of films' anneals and transistors' drift that were built on like calculations have missed their tests against measurements.", "cell": {"atoms": "In19 Ga19 Sn19 O95", "side_Å": 12.46, "film's_density_g/cm³": 6.24}, "site": "cell 1, site 128 (In3Sn), an O that was chosen at random, apart from its cell's others", "charges": [{"charge": "+2", "start": {"vacant_O_site_in_the_perfect_film": {"its_metals_(and_how_many_O_each_has)": "Sn at 2.05 Å (5 O), In at 2.09 Å (5 O), In at 2.29 Å (6 O), In at 2.30 Å (6 O)", "Bader_charge_e": -1.28, "electron's_potential_energy_over_the_mean_at_O_eV": -0.25}}, "search": "13 relaxations at neighbouring places, 15 NEBs and 14 saddles", "hops": [{"hop": "the vacancy moves", "saddles_on_the_way": 1, "film's_change": {"furthest_move": "O by 2.16 Å", "move_over_0.5_Å": "7 O, 1 Sn, 1 In and 1 Ga", "bonds_broken": "3 In–O, 1 Ga–O and 1 Sn–O", "bonds_made": "5 In–O and 1 Sn–O"}, "saddle": {"its_unstable_mode_moves_most": "O", "moving_O's_metals": "Sn at 1.89 Å (4 O), In at 2.05 Å (5 O)", "atoms_within_3.5_Å_of_the_moving_O_xyz": "O 0.00 0.00 0.00; Sn -1.71 -0.37 0.72; In 0.86 1.37 -1.26; O 2.57 0.78 0.08; O -0.28 0.32 -2.72; O 0.89 1.07 2.55; O -1.20 -1.24 2.42; Ga 2.39 0.24 1.82; O -2.84 1.05 -1.26; In -0.18 -1.74 -2.82; O -2.85 1.26 1.24; O -3.02 -1.61 0.08", "imaginary_wavenumber_cm⁻¹": 75}, "end": {"metals_about_the_emptied_site": "InSn2"}, "end_over_the_start_eV": {"r²SCAN": -0.69, "HSE06": -0.66, "DD-PBE0": -0.67, "HISS": -0.72, "HSE06, relaxed": -0.67}, "barrier's_range_across_methods": {"eV": 0.06, "percent_of_their_mean": 17}, "zero-point_change_eV": 0.01, "rates": {"100 °C": {"prefactor_THz": 5.3, "log10_of_the_rate_per_second": {"r²SCAN": 7.3, "HSE06": 7.8, "DD-PBE0": 7.8, "HISS": 8.2}, "range_in_decades": 0.8}, "250 °C": {"prefactor_THz": 5.7, "log10_of_the_rate_per_second": {"r²SCAN": 8.9, "HSE06": 9.2, "DD-PBE0": 9.3, "HISS": 9.5}, "range_in_decades": 0.6}, "400 °C": {"prefactor_THz": 5.9, "log10_of_the_rate_per_second": {"r²SCAN": 9.8, "HSE06": 10.0, "DD-PBE0": 10.1, "HISS": 10.3}, "range_in_decades": 0.5}}, "notes": ["At the saddle, relaxing in HSE06 led to another structure, with a move of 1.2 Å, so that has no value."]}, {"hop": "the vacancy moves", "saddles_on_the_way": 1, "film's_change": {"furthest_move": "O by 1.71 Å", "move_over_0.5_Å": "3 O and 1 Ga", "bonds_broken": "1 Ga–O", "bonds_made": "2 In–O and 2 Ga–O"}, "saddle": {"its_unstable_mode_moves_most": "O", "moving_O's_metals": "Sn at 2.11 Å (5 O), In at 2.17 Å (5 O), In at 2.25 Å (6 O)", "atoms_within_3.5_Å_of_the_moving_O_xyz": "O 0.00 0.00 0.00; Sn 0.41 -2.04 -0.32; In -0.47 1.48 -1.52; In 1.49 1.31 1.05; O 0.25 0.29 2.59; Ga -1.45 -0.35 2.19; O -1.20 -0.19 -2.58; O 0.86 2.74 -0.52; O -1.43 -2.41 -0.86; O 2.75 -0.48 1.09; O 0.67 -2.51 1.56; O 1.81 -1.95 -1.67; In -2.77 -0.82 -1.44", "imaginary_wavenumber_cm⁻¹": 106}, "end": {"metals_about_the_emptied_site": "In2GaSn"}, "end_over_the_start_eV": {"r²SCAN": -0.12, "HSE06": -0.23, "DD-PBE0": -0.25, "HISS": -0.4, "HSE06, relaxed": -0.23}, "barrier_eV": {"DD-PBE0": 0.35, "HISS": 0.3}, "barrier's_range_across_methods": {"eV": 0.11, "percent_of_their_mean": 32}, "zero-point_change_eV": 0.03, "rates": {"100 °C": {"prefactor_THz": 0.3, "log10_of_the_rate_per_second": {"r²SCAN": 5.9, "HSE06": 6.6, "DD-PBE0": 6.7, "HISS": 7.4, "HSE06, relaxed": 6.5}, "range_in_decades": 1.5}, "250 °C": {"log10_of_the_rate_per_second": {"r²SCAN": 7.6, "HSE06": 8.1, "DD-PBE0": 8.1, "HISS": 8.7, "HSE06, relaxed": 8.0}, "range_in_decades": 1.1}, "400 °C": {"log10_of_the_rate_per_second": {"r²SCAN": 8.5, "HSE06": 8.9, "DD-PBE0": 8.9, "HISS": 9.3, "HSE06, relaxed": 8.8}, "range_in_decades": 0.8}}}, {"hop": "the vacancy moves", "saddles_on_the_way": 1, "film's_change": {"furthest_move": "O by 2.16 Å", "move_over_0.5_Å": "4 O", "bonds_broken": "2 In–O and 1 Sn–O", "bonds_made": "2 In–O, 1 Ga–O and 1 Sn–O"}, "saddle": {"its_unstable_mode_moves_most": "O", "moving_O's_metals": "In at 2.01 Å (5 O), In at 2.08 Å (5 O), In at 2.40 Å (6 O)", "atoms_within_3.5_Å_of_the_moving_O_xyz": "O 0.00 0.00 0.00; In -1.74 -0.45 -0.91; In 0.44 -0.54 1.96; In 1.90 1.37 -0.54; O 2.27 0.22 1.29; O -0.42 -0.51 -2.61; In 1.26 -1.90 -1.64; O -0.01 1.40 2.69; O 2.49 -0.17 -1.74; O -2.17 -2.18 0.70; O 1.00 3.12 0.04; O 1.35 -2.47 1.75; In -0.57 2.99 1.43; O 1.06 1.99 -2.59", "imaginary_wavenumber_cm⁻¹": 101}, "end": {"metals_about_the_emptied_site": "In3"}, "end_over_the_start_eV": {"r²SCAN": 0.17, "HSE06": 0.17, "DD-PBE0": 0.17, "HISS": 0.16}, "barrier_eV": {"HSE06": 0.57, "DD-PBE0": 0.57, "HISS": 0.61, "HSE06, relaxed": 0.55}, "barrier's_range_across_methods": {"eV": 0.06, "percent_of_their_mean": 10}, "zero-point_change_eV": 0.0, "rates": {"100 °C": {"prefactor_THz": 2.1, "log10_of_the_rate_per_second": {"r²SCAN": 4.9, "HSE06": 4.7, "DD-PBE0": 4.6, "HISS": 4.1, "HSE06, relaxed": 4.8}, "range_in_decades": 0.8}, "250 °C": {"prefactor_THz": 2.2, "log10_of_the_rate_per_second": {"r²SCAN": 7.1, "HSE06": 6.9, "DD-PBE0": 6.9, "HISS": 6.5, "HSE06, relaxed": 7.0}, "range_in_decades": 0.6}, "400 °C": {"prefactor_THz": 2.2, "log10_of_the_rate_per_second": {"r²SCAN": 8.2, "HSE06": 8.1, "DD-PBE0": 8.1, "HISS": 7.8, "HSE06, relaxed": 8.2}, "range_in_decades": 0.4}}, "notes": ["At the end, relaxing in HSE06 led to another structure, with a move of 0.5 Å, so that has no value."]}]}, {"charge": "0", "start": {"vacant_O_site_in_the_perfect_film": {"its_metals_(and_how_many_O_each_has)": "Sn at 2.05 Å (5 O), In at 2.09 Å (5 O), In at 2.29 Å (6 O), In at 2.30 Å (6 O)", "Bader_charge_e": -1.28, "electron's_potential_energy_over_the_mean_at_O_eV": -0.25}, "trapped_electrons": {"of_the_highest_filled_level": "Sn with 4 O has 17% (and gains 0.68 e), In with 4 O has 14% (and gains 0.44 e)", "closest_of_those_metals": "Sn–In at 2.94 Å, against 3.51 in the perfect film"}}, "search": "14 relaxations at neighbouring places, 12 NEBs and 11 saddles", "ionising": "It can give electrons to the conduction band. In r²SCAN the lowest such way found has its top 0.69 eV over the start. That is only an upper bound, and has no rate, since the band lies well over its true edge at this k-point.", "hops": [{"hop": "the vacancy moves", "saddles_on_the_way": 1, "film's_change": {"furthest_move": "O by 2.78 Å", "move_over_0.5_Å": "1 O", "bonds_broken": "1 In–O", "bonds_made": "1 In–O and 1 Sn–O"}, "saddle": {"its_unstable_mode_moves_most": "O", "moving_O's_metals": "In at 2.03 Å (5 O), In at 2.06 Å (5 O), In at 2.10 Å (5 O)", "atoms_within_3.5_Å_of_the_moving_O_xyz": "O 0.00 0.00 0.00; In -1.80 0.46 -0.82; In 0.57 0.49 1.92; In 1.31 -0.59 -1.53; O -0.46 0.62 -2.59; O -2.36 -1.22 0.63; O 2.21 1.50 1.06; Sn -0.84 -2.80 0.13; O 1.64 -1.32 2.04; O -1.10 -0.64 3.08; O -2.43 -1.20 -1.96; O 3.01 -1.44 -0.45; O 2.67 1.02 -1.79; O 0.28 -1.88 -2.88", "imaginary_wavenumber_cm⁻¹": 136}, "end": {"trapped_electrons": {"of_the_highest_filled_level": "In with 5 O has 31% (and gains 0.83 e), In with 5 O has 8% (and gains 0.21 e)", "closest_of_those_metals": "In–In at 2.96 Å, against 3.20 in the perfect film"}, "metals_about_the_emptied_site": "In3"}, "end_over_the_start_eV": {"r²SCAN": -0.17, "HSE06": -0.08, "DD-PBE0": -0.07, "HISS": -0.04, "HSE06, relaxed": -0.09}, "barrier_eV": {"HSE06": 0.92, "DD-PBE0": 1.06, "HSE06, relaxed": 0.91}, "barrier's_range_across_methods": {"eV": 0.42, "percent_of_their_mean": 48}, "zero-point_change_eV": -0.06, "rates": {"100 °C": {"prefactor_THz": 60.0, "log10_of_the_rate_per_second": {"DD-PBE0": -0.5}}, "250 °C": {"prefactor_THz": 47.0, "log10_of_the_rate_per_second": {"DD-PBE0": 3.5}}, "400 °C": {"prefactor_THz": 43.0, "log10_of_the_rate_per_second": {"DD-PBE0": 5.7}}}, "notes": ["At the saddle, in HISS, the electrons lie in the conduction band, so there is no value.", "At the saddle, in r²SCAN, HSE06 and relaxed HSE06, the highest filled level lies over the conduction edge or within 0.3 eV of it, so in a larger cell the band may take its electrons.", "At the saddle, in HISS, two electrons are unpaired, though the structure was found without spin.", "At the saddle, the program warns of gap_may_close in HSE06, DD-PBE0, HISS and relaxed HSE06."]}, {"hop": "the vacancy moves", "saddles_on_the_way": 2, "at_the_highest": "a rearrangement on the way", "film's_change": {"furthest_move": "O by 3.38 Å", "move_over_0.5_Å": "4 O and 2 In", "bonds_broken": "1 In–O and 2 Sn–O", "bonds_made": "3 In–O, 2 Ga–O and 1 Sn–O"}, "saddle": {"its_unstable_mode_moves_most": "O", "moving_O's_metals": "In at 2.09 Å (5 O), In at 2.14 Å (5 O), In at 2.18 Å (5 O)", "atoms_within_3.5_Å_of_the_moving_O_xyz": "O 0.00 0.00 0.00; In -1.42 -0.32 1.50; In 0.55 1.76 -1.09; In -0.25 -1.41 -1.65; O 1.25 0.08 -2.29; O -0.32 -2.34 1.47; O -2.66 0.91 0.28; O 1.43 -2.46 -0.77; Sn 2.25 0.81 1.86; O -1.25 1.55 2.39; O 2.24 2.19 0.19; O -2.01 -0.34 -2.67; In 2.85 -1.13 -1.51; O -0.60 3.38 -0.41; Ga 1.37 -3.05 0.98", "imaginary_wavenumber_cm⁻¹": 163}, "end": {"trapped_electrons": {"of_the_highest_filled_level": "Sn with 4 O has 35% (and gains 1.07 e)"}, "metals_about_the_emptied_site": "In2Sn"}, "end_over_the_start_eV": {"r²SCAN": -0.7, "HSE06": -0.48, "DD-PBE0": -0.46, "HISS": -0.32, "HSE06, relaxed": -0.46}, "barrier_eV": {"HSE06": 2.53, "DD-PBE0": 2.63, "HISS": 3.06, "HSE06, relaxed": 2.44}, "barrier's_range_across_methods": {"eV": 0.99, "percent_of_their_mean": 39}, "zero-point_change_eV": -0.14, "rates": {"100 °C": {"prefactor_THz": 43000.0, "log10_of_the_rate_per_second": {"DD-PBE0": -18.9, "HISS": -24.7}, "range_in_decades": 5.8}, "250 °C": {"prefactor_THz": 27000.0, "log10_of_the_rate_per_second": {"DD-PBE0": -8.9, "HISS": -13.0}, "range_in_decades": 4.1}, "400 °C": {"prefactor_THz": 22000.0, "log10_of_the_rate_per_second": {"DD-PBE0": -3.4, "HISS": -6.6}, "range_in_decades": 3.2}}, "notes": ["At the saddle, in r²SCAN, HSE06 and relaxed HSE06, the highest filled level lies over the conduction edge or within 0.3 eV of it, so in a larger cell the band may take its electrons.", "At the saddle, in r²SCAN, HSE06, DD-PBE0, HISS and relaxed HSE06, two electrons are unpaired, though the structure was found without spin.", "Its prefactor is unusually large, as the modes are much softer at the saddle. The harmonic rate may be too high, or another of its saddles may limit it."]}], "notes": ["The search went on past any minimum in which its electrons stayed on the same two metals, or in the same lone pair of a Sn, Sb or Ge, and counted that as its own site."]}], "note_on_the_runs": "A run of rough relaxations has up to four, with the time of all and the steps of the longest.", "run_times": ["rough r²SCAN relaxations of a search, in our DFT code, 8 runs (151 atoms): 134 to 806 s each on 4 vCPUs (AMD EPYC, AMD EPYC 9755).", "rough r²SCAN bands, with their saddles and descents, in our DFT code, 27 runs (151 atoms): 231 to 2,432 s each on 4 vCPUs (AMD EPYC, AMD EPYC 9755, Intel Xeon).", "r²SCAN saddle search and single point, in our DFT code, 6 runs (151 atoms): 160 to 832 s each on 8 vCPUs (AMD EPYC, AMD EPYC 9755, Intel Xeon).", "single points in HSE06, DD-PBE0, HISS, with the search for lower states, in our DFT code, 10 runs (151 atoms): 36 to 180 s each on one H100.", "HSE06 saddle search and single point, in our DFT code, 5 runs (151 atoms): 34 to 99 s each on one H100.", "r²SCAN relaxation and single point, in our DFT code, 5 runs (151 atoms): 134 to 485 s each on 8 vCPUs (AMD EPYC, Intel Xeon).", "HSE06 relaxation and single point, in our DFT code, 5 runs (151 atoms): 21 to 31 s each on one H100.", "the whole cell's rough r²SCAN force constants, by finite differences, in our DFT code, 8 runs (151 atoms): 125 to 178 s each on one H100.", "single points in r²SCAN, HSE06, DD-PBE0, HISS, with the search for lower states, in our DFT code, 3 runs (151 atoms): 40 to 143 s each on one H100."]}